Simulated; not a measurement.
{"material": "I-4 Ni₃P(110) on P4/nmm ThOS(001)", "family": "metals on semiconductors and insulators", "design": {"substrate": "ThOS", "film": "Ni3P", "fit": 1}, "method": "One abrupt interface between two stoichiometric slabs in vacuum, at 0 K, with the film strained to the substrate. Indices are on the axes of each space group's standard setting. Each crystal was relaxed beforehand in r²SCAN+rVV10 in VASP. The learned potential PET-MAD ranked its faces and endings, and with D3 chose the arrangement, and but for magnetic metals and some other magnets set the film's thinning and inner displacements and each slab's far face, which DFT holds as they are. r²SCAN+rVV10 in our DFT code (PAW, 480 eV, dipole correction) relaxed up to 6 Å on each side of the interface, and the same atoms of each slab alone, for up to three pairs of endings. The values are those of the pair with the highest work of separation less the cost of its two cuts, which is the potential's less what the bare slabs gain in DFT. Band edges are those of the unstrained bulk crystals in HSE06, plus any spin–orbit shift from r²SCAN in VASP, lined up by the atoms' potentials in each slab's middle, and followed to the interface along any field there.", "check_against_measurements": {"summary": "The barriers were compared with published measurements on 249 pairs, whatever face was measured and with a pair's two barriers related by its measured gap, and were 0.45 eV off for electrons and 0.53 for holes (root mean square), with the largest misses on wide gaps. Their differences between two substrates under one metal beat predicting none, though for electrons only narrowly without the gaps of over 5 eV, but those between two metals on one substrate didn't: they were 0.44 eV off against 0.38, though 70% of those measured at 0.2 eV or more had the right sign. The works were compared with those of 62 pairs, mostly from liquid drops on ceramics or glass and then raised by 28% (the median by which the solid metals' calculated surface energies exceed their liquids' measured surface tensions), and were 0.76 J/m² too high on average, most of all on nitrides, SiC and diamond, and their differences were worse than predicting none (1.04 against 0.54 J/m²). The dipole is unchecked. Where two metals' barriers were calculated to differ by 0.65 eV or more, the measured difference was typically a third of that, so a ranking of metals is the calculation's, and may not hold in real contacts. The 25 electron barriers that were calculated at 0.6 eV or less, with 1.5 eV or more for holes, were 0.5 eV too low on average. About a fifth of the library was added after this comparison: most of its magnets, ordered alloys and semimetals, every crystal of over 24 atoms, and those with Pr, Nd or a noble gas. Eleven electron barriers with those metals, seven of them Cr's, were then 0.77 eV off, or 0.43 without Cr on BN, which was 2.2 eV too low. Three more were stopped unfinished.", "properties": {"electron barrier": {"bar": "missed, with an error in a change of substrate of 0.63 eV, against a bar of 0.40 and 1.31 for predicting no change", "least_change_taken_as_resolved": "0.65 eV"}, "hole barrier": {"bar": "missed, with an error in a change of substrate of 0.80 eV, against a bar of 0.40 and 1.71 for predicting no change", "least_change_taken_as_resolved": "0.8 eV"}}, "failed": {"a barrier's change between two metals on one substrate": "an error of 0.44 eV, against a bar of 0.40 and 0.38 for predicting no change", "work of separation": "an error in a change of 1.04 J/m², against a bar of 0.45 and 0.54 for predicting no change"}}, "known_limit": "Against measurements of liquid metals on crystals with a gap, this method's works of separation did worse than predicting no change. They are those of ideal, clean faces, and can be many times the measured ones, above all on diamond, SiC and nitrides.", "warnings": ["Nothing tests how far the two crystals would react in time, or whether this interface could be grown. Other faces, endings or oxygen contents can give very different values."], "caution": "Some of these results are doubtful; see the notes after them.", "substrate": {"formula": "ThOS", "space_group": "P4/nmm", "lattice_lengths_A": [3.967, 3.967, 6.753], "face": "(001)", "cells_in_the_ending": 1, "outer_planes_before_relaxing": "S, Th at 1.1 Å, O₂ at 2.4 Å", "on_the_relaxed_bare_face": "each element's outermost atom lies at a depth of 0.0 Å for S, 1.2 Å for Th and 2.5 Å for O", "hse06_gap_eV": 1.85, "r2scan_rvv10_gap_without_spin_orbit_coupling_eV": 1.46, "spin_orbit_coupling_included": true, "bare_ionisation_energy_eV": 6.82, "bare_electron_affinity_eV": 4.98}, "film": {"formula": "Ni3P", "space_group": "I-4", "lattice_lengths_A": [8.844, 8.844, 4.317], "face": "(110)", "cells_in_the_ending": 1, "outer_planes_before_relaxing": "Ni₂, NiP at 0.4 Å, P at 1.0 Å, Ni at 1.3 Å", "on_the_relaxed_bare_face": "each element's outermost atom lies at a depth of 0.0 Å for Ni and 0.1 Å for P", "note": "The lattice lengths are the unstrained crystal's, and the bare levels the strained film's.", "bare_work_function_eV": 4.88}, "fit": "3 cells of Ni₃P(110) on 5 of ThOS(001), with [1-1-3] along [120], in 78.7 Å² and 216 atoms; the film is strained by +0.3% and −3.1% in the plane and +1.9% along its normal", "values": {"electron_barrier_eV": -0.05, "hole_barrier_eV": 1.9, "work_of_separation_J_per_m2": 1.32, "shortest_distance_across_A": 2.14, "interface_dipole_eV": -0.04}, "standard_errors": {"electron_barrier_eV": 0.2, "hole_barrier_eV": 0.2, "interface_dipole_eV": 0.2}, "definitions": {"electron_barrier_eV": "The substrate's conduction edge less the Fermi level.", "hole_barrier_eV": "The Fermi level less the substrate's valence edge.", "work_of_separation_J_per_m2": "The energy to part the interface into two relaxed slabs, with the film still strained.", "shortest_distance_across_A": "The shortest distance between an atom of the substrate and one of the film.", "interface_dipole_eV": "How far joining raises the film's levels against the substrate's, from where a common vacuum level puts them.", "standard_errors": "Rough allowances for tied endings, a field in a slab, charge in r²SCAN's bands or a semimetal's gap on the k-mesh. They aren't statistical, and leave out the method's own error."}, "search": ["the learned potential PET-MAD, with D3's dispersion, relaxed 32 placings, and has a work of separation of 1.44 J/m² for this one", "ThOS ends, before relaxing and in one cell of its face, in S, Th at 1.1 Å, O₂ at 2.4 Å", "Ni₃P ends, before relaxing and in one cell of its face, in Ni₂, NiP at 0.4 Å, P at 1.0 Å, Ni at 1.3 Å"], "other_endings": [], "bonding": "shortest distance across 2.14 Å (Ni–S, the film's atom first); contacts within 1.17 times their covalent radii and 0.7 Å of both atoms' shortest: Ni–S 10.2 per nm² at 2.14–2.42 Å, P–Th 2.5 per nm² at 3.38–3.55 Å, Ni–Th 1.3 per nm² at 3.42 Å", "structure": {"cell_A": [[3.967, 7.934, 0.0], [-7.934, 3.967, 0.0], [0.0, 0.0, 51.2]], "symbols": "S Th O O Th S S Th O O Th S S Th O O Th S S Th O O Th S S Th O O Th S S Th O O Th S S Th O O Th S S Th O O Th S S Th O O Th S S Th O O Th S S Th O O Th S S Th O O Th S S Th O O Th S S Th O O Th S S Th O O Th S S Th O O Th S S Th O O Th S S Th O O Th S S Th O O Th S S Th O O Th S Ni Ni P Ni P Ni Ni Ni Ni Ni Ni P Ni P Ni Ni Ni Ni P Ni P Ni Ni Ni Ni Ni Ni P Ni P Ni Ni Ni Ni P Ni P Ni Ni Ni Ni Ni Ni P Ni P Ni Ni Ni Ni P Ni P Ni Ni Ni Ni Ni Ni P Ni P Ni Ni Ni Ni P Ni P Ni Ni Ni Ni Ni Ni P Ni P Ni Ni Ni Ni P Ni P Ni Ni Ni Ni Ni Ni P Ni P Ni Ni", "substrate_atoms": 120, "positions_from_the_learned_potential_A": [[-1.99, 3.97, 6.54], [-3.97, 5.95, 7.67], [-3.96, 3.97, 9.0], [-1.98, 5.95, 9.0], [-1.98, 3.97, 10.34], [-3.97, 5.95, 11.43], [-1.98, 3.97, 13.3], [-3.97, 5.95, 14.39], [-3.97, 3.97, 15.74], [-1.98, 5.95, 15.74], [-1.98, 3.97, 17.09], [-3.97, 5.95, 18.18], [-1.98, 3.97, 20.06], [-3.97, 5.95, 21.14], [-3.97, 3.97, 22.49], [-1.98, 5.95, 22.49], [-1.98, 3.97, 23.84], [-3.97, 5.95, 24.93], [-1.98, 3.97, 26.81], [-3.97, 5.96, 27.87], [-3.97, 3.97, 29.19], [-1.99, 5.96, 29.23], [-1.99, 3.96, 30.51], [-3.9, 5.84, 31.73], [-1.99, 7.94, 6.54], [-3.97, 9.92, 7.67], [-3.96, 7.93, 9.0], [-1.98, 9.92, 9.0], [-1.98, 7.94, 10.34], [-3.97, 9.92, 11.43], [-1.98, 7.93, 13.3], [-3.97, 9.92, 14.39], [-3.97, 7.93, 15.74], [-1.98, 9.92, 15.74], [-1.98, 7.93, 17.09], [-3.97, 9.92, 18.18], [-1.98, 7.93, 20.06], [-3.97, 9.92, 21.14], [-3.97, 7.93, 22.49], [-1.98, 9.92, 22.49], [-1.98, 7.93, 23.84], [-3.97, 9.92, 24.93], [-1.98, 7.93, 26.81], [-3.97, 9.92, 27.87], [-3.97, 7.92, 29.27], [-2.0, 9.91, 29.19], [-1.97, 7.95, 30.54], [-3.85, 9.99, 31.66], [-5.96, 3.97, 6.54], [-0.0, 1.98, 7.67], [-7.93, 3.97, 9.0], [-5.95, 5.95, 9.0], [-5.95, 3.97, 10.34], [0.0, 1.98, 11.43], [-5.95, 3.97, 13.3], [0.0, 1.98, 14.39], [0.0, 0.0, 15.74], [-5.95, 5.95, 15.74], [-5.95, 3.97, 17.09], [0.0, 1.98, 18.18], [-5.95, 3.97, 20.06], [0.0, 1.98, 21.14], [0.0, 0.0, 22.49], [-5.95, 5.95, 22.49], [-5.95, 3.97, 23.84], [0.0, 1.98, 24.93], [-5.95, 3.97, 26.81], [0.01, 1.99, 27.87], [0.0, 0.01, 29.25], [-5.95, 5.97, 29.3], [-5.94, 3.97, 30.52], [-0.19, 2.06, 31.74], [1.98, 3.97, 6.54], [-0.0, 5.95, 7.67], [0.0, 3.97, 9.0], [1.99, 5.95, 9.0], [1.98, 3.97, 10.34], [0.0, 5.95, 11.43], [1.98, 3.97, 13.3], [0.0, 5.95, 14.39], [0.0, 3.97, 15.74], [1.98, 5.95, 15.74], [1.98, 3.97, 17.09], [0.0, 5.95, 18.18], [1.98, 3.97, 20.06], [0.0, 5.95, 21.14], [0.0, 3.97, 22.49], [1.98, 5.95, 22.49], [1.98, 3.97, 23.84], [0.0, 5.95, 24.93], [1.98, 3.97, 26.81], [0.01, 5.94, 27.87], [0.02, 3.97, 29.25], [2.0, 5.93, 29.26], [1.99, 4.0, 30.61], [-0.02, 5.99, 31.63], [1.98, 7.94, 6.54], [-0.0, 9.92, 7.67], [0.0, 7.93, 9.0], [-1.98, 1.98, 9.0], [1.98, 7.94, 10.34], [-3.97, 1.98, 11.43], [1.98, 7.93, 13.3], [-3.97, 1.98, 14.39], [0.0, 7.93, 15.74], [-1.98, 1.98, 15.74], [1.98, 7.93, 17.09], [-3.97, 1.98, 18.18], [1.98, 7.93, 20.06], [-3.97, 1.98, 21.14], [0.0, 7.93, 22.49], [-1.98, 1.98, 22.49], [1.98, 7.93, 23.84], [-3.97, 1.98, 24.93], [1.98, 7.93, 26.81], [-0.0, 9.91, 27.85], [0.0, 7.91, 29.18], [-1.97, 1.98, 29.19], [1.97, 7.95, 30.55], [-0.01, 9.89, 31.47], [-0.54, 4.66, 44.66], [-2.55, 3.0, 44.64], [-0.51, 2.46, 44.48], [-5.07, 3.23, 44.37], [-5.19, 5.38, 44.03], [-3.11, 4.93, 43.52], [-0.69, 5.8, 42.54], [-1.26, 3.42, 42.52], [-3.5, 2.69, 42.18], [-5.36, 4.27, 42.05], [-2.83, 5.07, 41.16], [-0.1, 2.8, 40.81], [-0.35, 4.91, 40.2], [-4.76, 5.5, 40.28], [-2.08, 3.19, 39.87], [-4.69, 3.32, 39.83], [-0.02, 2.69, 38.5], [-3.33, 4.97, 38.53], [-1.26, 4.47, 38.07], [-5.75, 5.35, 38.14], [-4.69, 3.47, 37.57], [-2.55, 2.97, 37.2], [-0.02, 3.85, 36.28], [-1.91, 5.46, 36.2], [-4.15, 4.75, 35.93], [-0.74, 10.21, 35.78], [-2.12, 3.11, 34.81], [-0.77, 4.78, 34.43], [0.42, 2.95, 33.76], [-4.11, 3.59, 34.11], [-2.75, 5.17, 33.56], [-5.32, 5.38, 33.47], [-7.15, 4.66, 44.66], [2.74, 6.96, 44.64], [-3.15, 10.4, 44.48], [0.22, 7.2, 44.37], [0.1, 9.35, 44.03], [-1.79, 0.97, 43.52], [0.64, 1.83, 42.54], [-3.9, 11.36, 42.52], [1.78, 6.66, 42.18], [-0.07, 8.24, 42.05], [-1.51, 1.1, 41.16], [-2.75, 10.73, 40.81], [-6.96, 4.91, 40.2], [0.53, 9.47, 40.28], [3.21, 7.16, 39.87], [0.6, 7.28, 39.83], [-2.67, 10.59, 38.53], [-2.01, 1.01, 38.52], [0.06, 0.5, 38.09], [-0.46, 9.28, 38.15], [0.6, 7.45, 37.52], [2.73, 6.93, 37.22], [-6.62, 3.84, 36.35], [-0.56, 1.49, 36.2], [1.18, 8.72, 35.85], [0.59, 6.26, 35.71], [3.2, 7.11, 34.9], [-7.28, 4.77, 34.47], [-2.22, 10.9, 33.83], [1.28, 7.57, 34.01], [-1.31, 1.2, 33.52], [-0.03, 9.37, 33.58], [-1.86, 8.63, 44.66], [-3.88, 6.96, 44.64], [-1.83, 6.43, 44.48], [1.54, 3.23, 44.37], [1.42, 5.38, 44.03], [-4.43, 8.9, 43.52], [-2.01, 9.76, 42.54], [-2.58, 7.39, 42.52], [-4.83, 6.66, 42.18], [1.25, 4.27, 42.05], [-4.15, 9.04, 41.16], [-1.42, 6.77, 40.81], [-1.67, 8.88, 40.2], [1.85, 5.5, 40.28], [-3.4, 7.16, 39.87], [-6.01, 7.28, 39.83], [-1.34, 6.65, 38.51], [-4.66, 8.93, 38.52], [-2.59, 8.43, 38.07], [0.85, 5.33, 38.13], [-6.01, 7.46, 37.51], [-3.89, 6.94, 37.21], [-1.34, 7.8, 36.29], [-3.21, 9.41, 36.19], [-5.46, 8.73, 35.83], [-6.02, 6.26, 35.69], [-3.46, 7.09, 34.86], [-2.04, 8.71, 34.39], [-0.88, 6.93, 33.72], [-5.43, 7.57, 33.97], [-4.06, 9.18, 33.64], [1.21, 5.39, 33.46]], "relaxed_positions_A": [[-1.99, 3.97, 6.54], [-3.97, 5.95, 7.67], [-3.96, 3.97, 9.0], [-1.98, 5.95, 9.0], [-1.98, 3.97, 10.34], [-3.97, 5.95, 11.43], [-1.98, 3.97, 13.3], [-3.97, 5.95, 14.39], [-3.97, 3.97, 15.74], [-1.98, 5.95, 15.74], [-1.98, 3.97, 17.09], [-3.97, 5.95, 18.18], [-1.98, 3.97, 20.06], [-3.97, 5.95, 21.14], [-3.97, 3.97, 22.49], [-1.98, 5.95, 22.49], [-1.98, 3.97, 23.84], [-3.97, 5.95, 24.93], [-1.98, 3.97, 26.81], [-3.97, 5.96, 27.89], [-3.97, 3.99, 29.19], [-1.99, 5.97, 29.26], [-1.99, 3.97, 30.56], [-3.92, 5.85, 31.74], [-1.99, 7.94, 6.54], [-3.97, 9.92, 7.67], [-3.96, 7.93, 9.0], [-1.98, 9.92, 9.0], [-1.98, 7.94, 10.34], [-3.97, 9.92, 11.43], [-1.98, 7.93, 13.3], [-3.97, 9.92, 14.39], [-3.97, 7.93, 15.74], [-1.98, 9.92, 15.74], [-1.98, 7.93, 17.09], [-3.97, 9.92, 18.18], [-1.98, 7.93, 20.06], [-3.97, 9.92, 21.14], [-3.97, 7.93, 22.49], [-1.98, 9.92, 22.49], [-1.98, 7.93, 23.84], [-3.97, 9.92, 24.93], [-1.98, 7.93, 26.81], [-3.97, 9.92, 27.9], [-3.97, 7.92, 29.29], [-2.0, 9.91, 29.19], [-1.97, 7.96, 30.61], [-3.82, 10.01, 31.67], [-5.96, 3.97, 6.54], [-0.0, 1.98, 7.67], [-7.93, 3.97, 9.0], [-5.95, 5.95, 9.0], [-5.95, 3.97, 10.34], [0.0, 1.98, 11.43], [-5.95, 3.97, 13.3], [0.0, 1.98, 14.39], [0.0, 0.0, 15.74], [-5.95, 5.95, 15.74], [-5.95, 3.97, 17.09], [0.0, 1.98, 18.18], [-5.95, 3.97, 20.06], [0.0, 1.98, 21.14], [0.0, 0.0, 22.49], [-5.95, 5.95, 22.49], [-5.95, 3.97, 23.84], [0.0, 1.98, 24.93], [-5.95, 3.97, 26.81], [0.0, 1.99, 27.88], [-0.0, 0.02, 29.25], [-5.96, 5.98, 29.31], [-5.94, 3.98, 30.57], [-0.22, 2.03, 31.75], [1.98, 3.97, 6.54], [-0.0, 5.95, 7.67], [0.0, 3.97, 9.0], [1.99, 5.95, 9.0], [1.98, 3.97, 10.34], [0.0, 5.95, 11.43], [1.98, 3.97, 13.3], [0.0, 5.95, 14.39], [0.0, 3.97, 15.74], [1.98, 5.95, 15.74], [1.98, 3.97, 17.09], [0.0, 5.95, 18.18], [1.98, 3.97, 20.06], [0.0, 5.95, 21.14], [0.0, 3.97, 22.49], [1.98, 5.95, 22.49], [1.98, 3.97, 23.84], [0.0, 5.95, 24.93], [1.98, 3.97, 26.81], [0.01, 5.95, 27.9], [0.02, 3.97, 29.26], [2.01, 5.93, 29.27], [2.0, 3.98, 30.66], [0.02, 6.0, 31.65], [1.98, 7.94, 6.54], [-0.0, 9.92, 7.67], [0.0, 7.93, 9.0], [-1.98, 1.98, 9.0], [1.98, 7.94, 10.34], [-3.97, 1.98, 11.43], [1.98, 7.93, 13.3], [-3.97, 1.98, 14.39], [0.0, 7.93, 15.74], [-1.98, 1.98, 15.74], [1.98, 7.93, 17.09], [-3.97, 1.98, 18.18], [1.98, 7.93, 20.06], [-3.97, 1.98, 21.14], [0.0, 7.93, 22.49], [-1.98, 1.98, 22.49], [1.98, 7.93, 23.84], [-3.97, 1.98, 24.93], [1.98, 7.93, 26.81], [-0.0, 9.91, 27.88], [-0.0, 7.91, 29.2], [-1.96, 1.99, 29.19], [1.98, 7.95, 30.58], [-0.0, 9.92, 31.44], [-0.56, 4.64, 44.69], [-2.57, 2.98, 44.68], [-0.52, 2.45, 44.52], [-5.09, 3.21, 44.4], [-5.21, 5.37, 44.06], [-3.13, 4.92, 43.56], [-0.7, 5.78, 42.58], [-1.27, 3.41, 42.55], [-3.52, 2.67, 42.22], [-5.38, 4.25, 42.08], [-2.85, 5.05, 41.19], [-0.12, 2.78, 40.85], [-0.36, 4.9, 40.23], [-4.78, 5.49, 40.31], [-2.09, 3.17, 39.91], [-4.7, 3.3, 39.86], [-0.03, 2.67, 38.53], [-3.34, 4.95, 38.55], [-1.27, 4.45, 38.09], [-5.76, 5.32, 38.16], [-4.69, 3.44, 37.58], [-2.55, 2.95, 37.21], [-0.04, 3.83, 36.3], [-1.93, 5.43, 36.21], [-4.17, 4.73, 35.94], [-0.76, 10.19, 35.76], [-2.13, 3.11, 34.84], [-0.76, 4.77, 34.43], [0.42, 2.96, 33.75], [-4.12, 3.58, 34.11], [-2.75, 5.17, 33.58], [-5.31, 5.38, 33.49], [-7.17, 4.64, 44.69], [2.72, 6.95, 44.68], [-3.17, 10.38, 44.52], [0.2, 7.18, 44.4], [0.08, 9.34, 44.06], [-1.81, 0.95, 43.56], [0.62, 1.81, 42.58], [-3.92, 11.34, 42.55], [1.77, 6.64, 42.22], [-0.09, 8.22, 42.08], [-1.52, 1.09, 41.19], [-2.76, 10.72, 40.85], [-6.98, 4.9, 40.23], [0.51, 9.45, 40.31], [3.19, 7.14, 39.91], [0.59, 7.27, 39.86], [-2.68, 10.58, 38.54], [-2.02, 0.98, 38.54], [0.05, 0.49, 38.11], [-0.47, 9.26, 38.17], [0.61, 7.42, 37.55], [2.73, 6.91, 37.23], [-6.64, 3.82, 36.35], [-0.57, 1.48, 36.2], [1.16, 8.71, 35.89], [0.58, 6.25, 35.72], [3.2, 7.09, 34.9], [-7.27, 4.76, 34.46], [-2.24, 10.89, 33.83], [1.26, 7.58, 34.03], [-1.31, 1.21, 33.59], [-0.04, 9.36, 33.56], [-1.88, 8.61, 44.69], [-3.89, 6.95, 44.68], [-1.84, 6.42, 44.52], [1.52, 3.21, 44.4], [1.4, 5.37, 44.06], [-4.45, 8.88, 43.56], [-2.02, 9.75, 42.58], [-2.6, 7.38, 42.55], [-4.84, 6.64, 42.22], [1.23, 4.25, 42.08], [-4.17, 9.02, 41.19], [-1.44, 6.75, 40.85], [-1.69, 8.86, 40.23], [1.84, 5.49, 40.31], [-3.42, 7.14, 39.91], [-6.02, 7.27, 39.86], [-1.35, 6.63, 38.51], [-4.66, 8.91, 38.55], [-2.59, 8.41, 38.07], [0.85, 5.31, 38.15], [-6.02, 7.43, 37.54], [-3.89, 6.92, 37.21], [-1.34, 7.78, 36.28], [-3.21, 9.4, 36.17], [-5.47, 8.71, 35.86], [-6.02, 6.26, 35.69], [-3.45, 7.08, 34.87], [-2.03, 8.68, 34.36], [-0.87, 6.91, 33.71], [-5.45, 7.58, 33.99], [-4.05, 9.16, 33.62], [1.22, 5.41, 33.48]], "largest_force_eV_per_A": 0.014}, "notes_on_the_results": {"warnings": ["The Fermi level has reached r²SCAN's own conduction band, whose carriers hold it back, so the barriers are less sure. The edges are read just behind the relaxed atoms.", "A negative barrier's size isn't reliable, since the edges were corrected after the charge had settled, and the k-mesh misses the band's extremum. It means that there is little or no barrier, and that the other is about the gap."]}, "run_times": ["structure search with the learned potential PET-MAD and D3 (216 atoms): 362 s on 16 vCPUs (AMD EPYC).", "r²SCAN+rVV10 potentials and edges of a bulk crystal in our DFT code (6 atoms): 9 s on 16 vCPUs (Intel Xeon).", "HSE06 band edges of a bulk crystal in our DFT code (6 atoms): 6 s on 16 vCPUs (AMD EPYC).", "r²SCAN+rVV10 relaxation of a slab in our DFT code, 3 runs (96 to 216 atoms): 196 to 919 s each on 16 vCPUs (AMD EPYC, Intel Xeon).", "r²SCAN+rVV10 single point of a slab in our DFT code (216 atoms): 329 s on 60 vCPUs (AMD EPYC).", "r²SCAN+rVV10 single point of a slab in our DFT code, 2 runs (96 to 120 atoms): 133 to 976 s each on 16 vCPUs (AMD EPYC, Intel Xeon)."]}